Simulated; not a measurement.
{"series": "Local modes of Si on a site of Zn paired with another defect, in wurtzite ZnO", "what_changes": "the partner, with the pair's charge", "about": "These values are gathered from the members' own records, and the series may have further members that aren't given here. A pair of members is compared in the methods that have both. The methods disagree on it if two put it in opposite orders, each by more than any stated margin, and it's otherwise too close to tell if one is within that margin. Signs are counted likewise. A percentage is null where the mean size is within the margin. Agreement between methods doesn't show that they're right.", "quantities": [{"quantity": "the harmonic wavenumber of the highest local vibrational mode of the defect's light atoms and their neighbours, in cm⁻¹", "methods_and_checks": ["Plane-wave PAW DFT in VASP, by finite displacements, in cells of 64 to 224 sites. Each method relaxes the defect itself, on one fixed lattice. A mode counts as local only outside the host's phonon bands, so a defect with none may still vibrate faster than one whose mode lies in a gap between them. Another method's value is for the mode that is highest in r²SCAN, though it may not be that method's own highest. It's r²SCAN's value times their ratio, which may be from a smaller cell or fewer k-points. A small v is a vacancy. For modes of heavier atoms, r²SCAN passed a check against 45 measured lines in semiconductors, with none in an oxide. It found no mode for one. Its harmonic values of the rest were 2.0% off on average and 9% at worst, and its changes between defects in one host were 8% off, with the right sign in 269 of the 270 that were over 3%. HSE06 was about 2% off, and PBEsol and RPBE 3 to 4% too low."], "members": [{"member": "Si_Zn–v_Zn(0)", "note": "In r²SCAN it lies 60% above the host's phonon bands. The light atom with the largest share is Si (41%), which is nearest to O at 1.62 Å and O at 1.67 Å.", "r²SCAN": 933.0, "HSE06": 950.0, "PBEsol": 908.0, "RPBE": 924.0}, {"member": "Li_Zn–Si_Zn(+1)", "note": "In r²SCAN it lies 49% above the host's phonon bands. The light atom with the largest share is Si (43%), which is nearest to O at 1.64 Å and O at 1.66 Å.", "r²SCAN": 872.0, "HSE06": 886.0, "PBEsol": 845.0, "RPBE": 860.0}, {"member": "Na_Zn–Si_Zn(+1)", "note": "In r²SCAN it lies 54% above the host's phonon bands. The light atom with the largest share is Si (42%), which is nearest to O at 1.63 Å and O at 1.66 Å.", "r²SCAN": 898.0, "HSE06": 914.0, "PBEsol": 872.0, "RPBE": 895.0}, {"member": "Mg_Zn–Si_Zn(+2)", "note": "In r²SCAN it lies 43% above the host's phonon bands. The light atom with the largest share is Si (46%), which is nearest to O at 1.66 Å and O at 1.66 Å.", "r²SCAN": 836.0, "HSE06": 852.0, "PBEsol": 809.0, "RPBE": 830.0}, {"member": "Cu_Zn–Si_Zn(+1)", "note": "In r²SCAN it lies 55% above the host's phonon bands. The light atom with the largest share is Si (42%), which is nearest to O at 1.63 Å and O at 1.66 Å.", "r²SCAN": 904.0, "HSE06": 923.0, "PBEsol": 878.0, "RPBE": 890.0}, {"member": "Cu_Zn–Si_Zn(+2)", "note": "In r²SCAN it lies 52% above the host's phonon bands. The light atom with the largest share is Si (43%), which is nearest to O at 1.64 Å and O at 1.67 Å.", "r²SCAN": 885.0, "HSE06": 890.0, "PBEsol": 862.0, "RPBE": 874.0}, {"member": "Ag_Zn–Si_Zn(+1)", "note": "In r²SCAN it lies 55% above the host's phonon bands. The light atom with the largest share is Si (41%), which is nearest to O at 1.63 Å and O at 1.66 Å.", "r²SCAN": 905.0, "HSE06": 920.0, "PBEsol": 876.0, "RPBE": 899.0}, {"member": "Ag_Zn–Si_Zn(+2)", "note": "In r²SCAN it lies 53% above the host's phonon bands. The light atom with the largest share is Si (42%), which is nearest to O at 1.63 Å and O at 1.67 Å.", "r²SCAN": 892.0, "HSE06": 906.0, "PBEsol": 865.0, "RPBE": 886.0}, {"member": "Si_Zn–Sn_Zn(+2)", "note": "In r²SCAN it lies 55% above the host's phonon bands. The light atom with the largest share is Si (37%), which is nearest to O at 1.63 Å and O at 1.66 Å.", "r²SCAN": 903.0, "HSE06": 924.0, "PBEsol": 847.0, "RPBE": 880.0}], "agreement": {"margin": 10.0, "all methods": {"on_each_member's_sign": {"agree": 9, "disagree": 0}, "on_each_pair's_order": {"agree": 22, "disagree": 2, "too_close_to_tell": 12}}, "HSE06 against r²SCAN": {"on_each_member's_sign": {"agree": 9, "disagree": 0}, "on_each_pair's_order": {"agree": 27, "disagree": 0, "too_close_to_tell": 9}, "mean_difference": 15.2, "mean_absolute_difference_as_percent_of_the_mean_size": 1.7, "mean_absolute_difference_in_changes_between_members_as_percent_of_their_mean_size": 16.0}, "PBEsol against r²SCAN": {"on_each_member's_sign": {"agree": 9, "disagree": 0}, "on_each_pair's_order": {"agree": 24, "disagree": 2, "too_close_to_tell": 10}, "mean_difference": -29.6, "mean_absolute_difference_as_percent_of_the_mean_size": 3.3, "mean_absolute_difference_in_changes_between_members_as_percent_of_their_mean_size": 27.4}, "RPBE against r²SCAN": {"on_each_member's_sign": {"agree": 9, "disagree": 0}, "on_each_pair's_order": {"agree": 25, "disagree": 0, "too_close_to_tell": 11}, "mean_difference": -10.0, "mean_absolute_difference_as_percent_of_the_mean_size": 1.1, "mean_absolute_difference_in_changes_between_members_as_percent_of_their_mean_size": 22.6}}}]}